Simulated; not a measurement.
{"material": "Cmcm ZrSi₂(001) on Amm2 SrNb₆O₁₆(010)", "family": "metals on semiconductors and insulators", "design": {"substrate": "SrNb6O16", "film": "ZrSi2", "fit": 1}, "method": "One abrupt interface between two stoichiometric slabs in vacuum, at 0 K, with the film strained to the substrate. Indices are on the axes of each space group's standard setting. Each crystal was relaxed beforehand in r²SCAN+rVV10 in VASP. The learned potential PET-MAD ranked its faces and endings, and with D3 chose the arrangement, and but for magnetic metals and some other magnets set the film's thinning and inner displacements and each slab's far face, which DFT holds as they are. r²SCAN+rVV10 in our DFT code (PAW, 480 eV, dipole correction) relaxed up to 6 Å on each side of the interface, and the same atoms of each slab alone, for up to three pairs of endings. The values are those of the pair with the highest work of separation less the cost of its two cuts, which is the potential's less what the bare slabs gain in DFT. Band edges are those of the unstrained bulk crystals in HSE06, plus any spin–orbit shift from r²SCAN in VASP, lined up by the atoms' potentials in each slab's middle, and followed to the interface along any field there.", "check_against_measurements": {"summary": "The barriers were compared with published measurements on 249 pairs, whatever face was measured and with a pair's two barriers related by its measured gap, and were 0.45 eV off for electrons and 0.53 for holes (root mean square), with the largest misses on wide gaps. Their differences between two substrates under one metal beat predicting none, though for electrons only narrowly without the gaps of over 5 eV, but those between two metals on one substrate didn't: they were 0.44 eV off against 0.38, though 70% of those measured at 0.2 eV or more had the right sign. The works were compared with those of 62 pairs, mostly from liquid drops on ceramics or glass and then raised by 28% (the median by which the solid metals' calculated surface energies exceed their liquids' measured surface tensions), and were 0.76 J/m² too high on average, most of all on nitrides, SiC and diamond, and their differences were worse than predicting none (1.04 against 0.54 J/m²). The dipole is unchecked. Where two metals' barriers were calculated to differ by 0.65 eV or more, the measured difference was typically a third of that, so a ranking of metals is the calculation's, and may not hold in real contacts. The 25 electron barriers that were calculated at 0.6 eV or less, with 1.5 eV or more for holes, were 0.5 eV too low on average. About a fifth of the library was added after this comparison: most of its magnets, ordered alloys and semimetals, every crystal of over 24 atoms, and those with Pr, Nd or a noble gas. Eleven electron barriers with those metals, seven of them Cr's, were then 0.77 eV off, or 0.43 without Cr on BN, which was 2.2 eV too low. Three more were stopped unfinished.", "properties": {"electron barrier": {"bar": "missed, with an error in a change of substrate of 0.63 eV, against a bar of 0.40 and 1.31 for predicting no change", "least_change_taken_as_resolved": "0.65 eV"}, "hole barrier": {"bar": "missed, with an error in a change of substrate of 0.80 eV, against a bar of 0.40 and 1.71 for predicting no change", "least_change_taken_as_resolved": "0.8 eV"}}, "failed": {"a barrier's change between two metals on one substrate": "an error of 0.44 eV, against a bar of 0.40 and 0.38 for predicting no change", "work of separation": "an error in a change of 1.04 J/m², against a bar of 0.45 and 0.54 for predicting no change"}}, "known_limit": "Against measurements of liquid metals on crystals with a gap, this method's works of separation did worse than predicting no change. They are those of ideal, clean faces, and can be many times the measured ones, above all on diamond, SiC and nitrides.", "warnings": ["Nothing tests how far the two crystals would react in time, or whether this interface could be grown. Other faces, endings or oxygen contents can give very different values."], "caution": "Some of these results are doubtful; see the notes after them.", "substrate": {"formula": "SrNb6O16", "space_group": "Amm2", "lattice_lengths_A": [3.858, 10.317, 14.805], "face": "(010)", "cells_in_the_ending": 1, "outer_planes_before_relaxing": "O₂, Nb₂O₃ at 0.6 Å, Nb₂O₃ at 1.9 Å, O₃ at 2.5 Å (the cut goes through a plane of O₃, and leaves it partly filled, with O₂)", "on_the_relaxed_bare_face": "each element's outermost atom lies at a depth of 0.0 Å for O, 0.8 Å for Nb and 4.2 Å for Sr", "hse06_gap_eV": 3.14, "r2scan_rvv10_gap_without_spin_orbit_coupling_eV": 2.19, "spin_orbit_coupling_included": true, "bare_ionisation_energy_eV": 8.37, "bare_electron_affinity_eV": 5.23}, "film": {"formula": "ZrSi2", "space_group": "Cmcm", "lattice_lengths_A": [3.682, 14.811, 3.664], "face": "(001)", "cells_in_the_ending": 1, "outer_planes_before_relaxing": "ZrSi₂, ZrSi₂ at 1.8 Å", "on_the_relaxed_bare_face": "each element's outermost atom lies at a depth of 0.0 Å for Si and 0.2 Å for Zr", "note": "The lattice lengths are the unstrained crystal's, and the bare levels the strained film's.", "bare_work_function_eV": 4.38}, "fit": "2 cells of ZrSi₂(001) on 1 of SrNb₆O₁₆(010), with [100] along [100], in 57.1 Å² and 134 atoms; the film is strained by +4.8% and +0.0% in the plane and −1.4% along its normal", "values": {"electron_barrier_eV": -0.02, "hole_barrier_eV": 3.16, "work_of_separation_J_per_m2": 1.69, "shortest_distance_across_A": 1.67, "interface_dipole_eV": -0.83}, "standard_errors": {"electron_barrier_eV": 0.2, "hole_barrier_eV": 0.2, "interface_dipole_eV": 0.2}, "definitions": {"electron_barrier_eV": "The substrate's conduction edge less the Fermi level.", "hole_barrier_eV": "The Fermi level less the substrate's valence edge.", "work_of_separation_J_per_m2": "The energy to part the interface into two relaxed slabs, with the film still strained.", "shortest_distance_across_A": "The shortest distance between an atom of the substrate and one of the film.", "interface_dipole_eV": "How far joining raises the film's levels against the substrate's, from where a common vacuum level puts them.", "standard_errors": "Rough allowances for tied endings, a field in a slab, charge in r²SCAN's bands or a semimetal's gap on the k-mesh. They aren't statistical, and leave out the method's own error."}, "search": ["the learned potential PET-MAD, with D3's dispersion, relaxed 32 placings of 2 pairs of endings, and has a work of separation of 1.92 J/m² for this one", "SrNb₆O₁₆ ends, before relaxing and in one cell of its face, in O₂, Nb₂O₃ at 0.6 Å, Nb₂O₃ at 1.9 Å, O₃ at 2.5 Å (the cut goes through a plane of O₃, and leaves it partly filled, with O₂)", "ZrSi₂ ends, before relaxing and in one cell of its face, in ZrSi₂, ZrSi₂ at 1.8 Å"], "other_endings": ["in the same DFT with SrNb₆O₁₆ ending in O, SrNb₂O₄ at 1.3 Å, O₃ at 2.7 Å (the cut goes through a plane of O₃, and leaves it partly filled, with O), which ranks 0.45 J/m² behind: electron barrier 0.01 eV, hole barrier 3.13 eV, dipole −0.06 eV and work of separation 1.26 J/m², with a bare ionisation energy of 7.57 eV for SrNb₆O₁₆ and Si–O nearest across (its joined cell's furthest atom, of Si, moved 1.78 Å; less sure, for charge in r²SCAN's own bands and a rearranged joined cell)"], "bonding": "shortest distance across 1.67 Å (Si–O, the film's atom first); contacts within 1.17 times their covalent radii and 0.7 Å of both atoms' shortest: Si–O 5.3 per nm² at 1.67–1.81 Å, Zr–O 3.5 per nm² at 2.15–2.24 Å", "structure": {"cell_A": [[3.858, 0.0, 0.0], [0.0, 14.805, 0.0], [0.0, 0.0, 48.0]], "symbols": "O Sr Nb Nb O O O O O O O O Nb Nb O O O O Nb Nb O O O O Sr Nb Nb O O O O O O O O Nb Nb O O O O Nb Nb O O O O Sr Nb Nb O O O O O O O O Nb Nb O O O O Nb Nb O O O O Sr Nb Nb O O O O O O O O Nb Nb O O O O Nb Nb O O O Zr Si Si Zr Si Si Zr Si Si Zr Si Si Zr Si Si Zr Si Si Zr Si Si Zr Si Si Zr Si Si Zr Si Si Zr Si Si Zr Si Si Zr Si Si Zr Si Si", "substrate_atoms": 92, "positions_from_the_learned_potential_A": [[1.88, 4.42, 7.46], [3.81, 14.71, 9.34], [1.95, 2.94, 8.53], [1.77, 5.99, 8.83], [3.84, 2.37, 8.17], [3.8, 5.82, 8.66], [1.9, 7.83, 8.63], [1.89, 13.29, 8.97], [1.93, 4.09, 9.96], [1.89, 1.36, 9.85], [1.92, 10.43, 9.96], [3.83, 12.46, 10.63], [1.87, 12.25, 10.48], [2.07, 8.61, 10.46], [0.02, 8.45, 10.58], [1.9, 6.43, 10.75], [1.91, 14.03, 11.74], [3.81, 1.2, 11.64], [1.78, 1.2, 11.85], [2.03, 4.88, 12.02], [0.01, 5.12, 12.08], [1.94, 3.05, 12.41], [1.92, 8.69, 12.43], [1.92, 11.68, 12.54], [0.0, 7.4, 13.78], [1.93, 10.23, 13.78], [1.93, 13.39, 13.78], [0.0, 10.0, 13.78], [0.0, 13.27, 13.78], [1.93, 0.62, 13.78], [1.93, 5.73, 13.78], [1.93, 11.66, 15.06], [1.93, 8.65, 15.09], [1.93, 3.18, 15.29], [0.0, 5.34, 15.55], [1.93, 5.0, 15.65], [1.93, 1.25, 15.7], [0.0, 1.27, 15.7], [1.93, 13.99, 15.76], [1.93, 6.59, 16.95], [0.0, 8.67, 17.01], [1.93, 8.65, 17.01], [1.93, 12.4, 17.06], [0.0, 12.74, 17.17], [1.93, 10.58, 17.42], [1.93, 1.25, 17.62], [1.93, 4.26, 17.65], [0.0, 14.8, 18.93], [1.93, 2.82, 18.93], [1.93, 5.99, 18.93], [0.0, 2.59, 18.93], [0.0, 5.86, 18.93], [1.93, 8.02, 18.93], [1.93, 13.13, 18.93], [1.93, 4.26, 20.22], [1.93, 1.25, 20.25], [1.93, 10.58, 20.45], [0.0, 12.74, 20.7], [1.93, 12.4, 20.81], [1.93, 8.65, 20.86], [0.0, 8.67, 20.86], [1.93, 6.59, 20.92], [1.93, 13.99, 22.11], [0.0, 1.27, 22.17], [1.93, 1.25, 22.17], [1.93, 5.0, 22.22], [0.0, 5.34, 22.32], [1.93, 3.19, 22.65], [1.93, 8.69, 22.85], [1.93, 11.65, 22.86], [0.0, 7.41, 23.89], [1.96, 10.26, 24.09], [1.83, 13.49, 24.1], [0.0, 9.94, 24.32], [3.85, 13.27, 24.15], [1.92, 0.68, 24.14], [1.93, 5.81, 24.06], [1.91, 11.68, 25.44], [1.94, 8.43, 25.61], [1.93, 3.41, 26.1], [0.0, 5.58, 25.82], [1.93, 5.2, 25.91], [2.07, 1.34, 26.14], [0.02, 1.51, 25.96], [1.94, 14.11, 26.1], [1.93, 6.37, 27.51], [0.01, 8.45, 28.02], [1.93, 8.45, 27.42], [1.94, 12.47, 27.26], [0.01, 12.79, 27.52], [1.94, 10.4, 27.76], [1.97, 1.16, 28.03], [1.95, 5.88, 40.29], [1.94, 11.27, 40.54], [0.02, 7.93, 40.2], [0.01, 10.24, 38.65], [0.02, 5.12, 38.56], [1.95, 8.07, 38.61], [1.94, 5.93, 36.75], [1.94, 10.95, 36.78], [0.01, 8.06, 36.74], [0.01, 10.21, 34.97], [0.02, 5.15, 34.97], [1.95, 8.07, 34.97], [1.94, 5.91, 33.17], [1.94, 10.94, 33.18], [0.02, 8.05, 33.18], [0.02, 10.22, 31.38], [0.02, 5.07, 31.39], [1.95, 8.09, 31.36], [1.95, 5.82, 29.59], [1.95, 11.01, 29.47], [0.02, 7.88, 29.74], [0.02, 13.28, 40.29], [0.01, 3.87, 40.54], [1.95, 0.53, 40.2], [1.94, 2.83, 38.65], [1.95, 12.53, 38.56], [0.02, 0.67, 38.61], [0.01, 13.33, 36.75], [0.01, 3.54, 36.78], [1.94, 0.66, 36.74], [1.94, 2.8, 34.97], [1.94, 12.55, 34.97], [0.02, 0.67, 34.97], [0.02, 13.34, 33.2], [0.01, 3.52, 33.17], [1.95, 0.66, 33.16], [1.94, 2.82, 31.31], [1.95, 12.55, 31.49], [0.02, 0.66, 31.16], [0.02, 13.06, 29.7], [0.02, 3.79, 29.43], [1.95, 0.41, 29.52]], "relaxed_positions_A": [[1.88, 4.42, 7.46], [3.81, 14.71, 9.34], [1.95, 2.94, 8.53], [1.77, 5.99, 8.83], [3.84, 2.37, 8.17], [3.8, 5.82, 8.66], [1.9, 7.83, 8.63], [1.89, 13.29, 8.97], [1.93, 4.09, 9.96], [1.89, 1.36, 9.85], [1.92, 10.43, 9.96], [3.83, 12.46, 10.63], [1.87, 12.25, 10.48], [2.07, 8.61, 10.46], [0.02, 8.45, 10.58], [1.9, 6.43, 10.75], [1.91, 14.03, 11.74], [3.81, 1.2, 11.64], [1.78, 1.2, 11.85], [2.03, 4.88, 12.02], [0.01, 5.12, 12.08], [1.94, 3.05, 12.41], [1.92, 8.69, 12.43], [1.92, 11.68, 12.54], [0.0, 7.4, 13.78], [1.93, 10.23, 13.78], [1.93, 13.39, 13.78], [0.0, 10.0, 13.78], [0.0, 13.27, 13.78], [1.93, 0.62, 13.78], [1.93, 5.73, 13.78], [1.93, 11.66, 15.06], [1.93, 8.65, 15.09], [1.93, 3.18, 15.29], [0.0, 5.34, 15.55], [1.93, 5.0, 15.65], [1.93, 1.25, 15.7], [0.0, 1.27, 15.7], [1.93, 13.99, 15.76], [1.93, 6.59, 16.95], [0.0, 8.67, 17.01], [1.93, 8.65, 17.01], [1.93, 12.4, 17.06], [0.0, 12.74, 17.17], [1.93, 10.58, 17.42], [1.93, 1.25, 17.62], [1.93, 4.26, 17.65], [0.0, 14.8, 18.93], [1.93, 2.82, 18.93], [1.93, 5.99, 18.93], [0.0, 2.59, 18.93], [0.0, 5.86, 18.93], [1.93, 8.02, 18.93], [1.93, 13.13, 18.93], [1.93, 4.26, 20.22], [1.93, 1.25, 20.25], [1.93, 10.58, 20.45], [0.0, 12.74, 20.7], [1.93, 12.4, 20.81], [1.93, 8.65, 20.86], [0.0, 8.67, 20.86], [1.93, 6.59, 20.92], [1.93, 13.99, 22.11], [0.0, 1.27, 22.17], [1.93, 1.25, 22.17], [1.93, 5.0, 22.22], [0.0, 5.34, 22.32], [1.93, 3.18, 22.62], [1.93, 8.72, 22.82], [1.92, 11.65, 22.85], [0.0, 7.42, 23.89], [1.94, 10.27, 24.12], [1.82, 13.48, 24.13], [0.0, 9.95, 24.35], [3.85, 13.3, 24.11], [1.92, 0.68, 24.12], [1.93, 5.82, 24.02], [1.92, 11.73, 25.41], [1.93, 8.44, 25.57], [1.92, 3.4, 26.03], [-0.0, 5.62, 25.79], [1.93, 5.2, 25.89], [2.05, 1.35, 26.11], [0.02, 1.49, 25.93], [1.93, 14.13, 26.11], [1.93, 6.38, 27.47], [0.01, 8.46, 28.0], [1.94, 8.44, 27.4], [1.94, 12.48, 27.29], [0.01, 12.72, 27.4], [1.94, 10.43, 27.75], [1.97, 1.19, 28.0], [1.94, 5.88, 40.27], [1.94, 11.27, 40.52], [0.02, 7.93, 40.18], [0.01, 10.23, 38.64], [0.01, 5.12, 38.54], [1.95, 8.07, 38.59], [1.94, 5.92, 36.73], [1.94, 10.94, 36.77], [0.01, 8.06, 36.72], [0.01, 10.21, 34.95], [0.01, 5.14, 34.95], [1.94, 8.07, 34.95], [1.94, 5.9, 33.11], [1.94, 10.97, 33.16], [0.01, 8.04, 33.14], [0.01, 10.19, 31.34], [0.01, 5.05, 31.34], [1.94, 8.09, 31.34], [1.94, 5.79, 29.54], [1.94, 10.96, 29.46], [0.01, 7.89, 29.72], [0.01, 13.28, 40.27], [0.01, 3.87, 40.52], [1.95, 0.52, 40.18], [1.94, 2.83, 38.64], [1.94, 12.52, 38.54], [0.02, 0.67, 38.59], [0.01, 13.33, 36.73], [0.01, 3.54, 36.77], [1.94, 0.66, 36.72], [1.94, 2.8, 34.95], [1.94, 12.55, 34.95], [0.02, 0.67, 34.95], [0.01, 13.32, 33.16], [0.01, 3.53, 33.14], [1.94, 0.66, 33.1], [1.94, 2.81, 31.26], [1.94, 12.51, 31.41], [0.01, 0.65, 31.09], [0.01, 13.04, 29.62], [0.01, 3.77, 29.39], [1.94, 0.37, 29.44]], "largest_force_eV_per_A": 0.064}, "notes_on_the_results": {"warnings": ["SrNb₆O₁₆'s bare levels, and so the dipole, are those of its partly filled plane, and may be far from a real surface's. So may the line-up, where the crystals hardly bond.", "The Fermi level has reached r²SCAN's own conduction band, whose carriers hold it back, so the barriers are less sure. The edges are read just behind the relaxed atoms.", "A negative barrier's size isn't reliable, since the edges were corrected after the charge had settled, and the k-mesh misses the band's extremum. It means that there is little or no barrier, and that the other is about the gap."]}, "run_times": ["structure search with the learned potential PET-MAD and D3 (134 atoms): 571 s on 16 vCPUs (AMD EPYC).", "r²SCAN+rVV10 potentials and edges of a bulk crystal in our DFT code (23 atoms): 10 s on 16 vCPUs (AMD EPYC).", "HSE06 band edges of a bulk crystal in our DFT code (23 atoms): 8 s on 60 vCPUs (AMD EPYC).", "r²SCAN+rVV10 relaxation of a slab in our DFT code, 5 runs (42 to 134 atoms): 84 to 826 s each on 16 vCPUs (AMD EPYC, Intel Xeon).", "r²SCAN+rVV10 single point of a slab in our DFT code, 5 runs (42 to 134 atoms): 62 to 293 s each on 16 vCPUs (AMD EPYC, Intel Xeon)."]}